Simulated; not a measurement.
{"series": "Ordered monolayers: R–COOH → RCOO* + H*; bare rutile GeO₂(110); 4.20 molecules per nm²", "what_changes": "the tail", "about": "These values are gathered from the members' own records, and the series may have further members that aren't given here. A pair of members is compared in the methods that have both. The methods disagree on it if two put it in opposite orders, each by more than any stated margin, and it's otherwise too close to tell if one is within that margin. Signs are counted likewise. A percentage is null where the mean size is within the margin. Agreement between methods doesn't show that they're right.", "quantities": [{"quantity": "the energy of the equation, per molecule, in eV", "methods_and_checks": ["Plane-wave PAW DFT in VASP 6.6.1, at 0 K with no vibrations. rev-vdW-DF2 relaxed the structures, and r²SCAN+rVV10, optB88-vdW and BEEF-vdW are single points on those. These calculations missed our marks against measured monolayers, as their changes of work function are off by 69 to 87%, mostly too negative, and their energies are unchecked. A second, harder search of 55 random layers found a packing over 0.1 eV lower for 3 of them, by up to 0.3 eV (16%). It moved their changes of work function, which depend strongly on the packing, by about 0.14 eV (12%) on average, and by up to 1.6 eV."], "members": [{"member": "R = butyl", "note": "Protons moved as it relaxed. In each cell the molecules have given 2 to the face, where by the equation they give 3. The values are of the relaxed structure.", "rev-vdW-DF2": -2.02, "r²SCAN+rVV10": -2.31, "optB88-vdW": -2.25, "BEEF-vdW": -1.44}, {"member": "R = phenyl", "rev-vdW-DF2": -2.03, "r²SCAN+rVV10": -2.34, "optB88-vdW": -2.26, "BEEF-vdW": -1.48}, {"member": "R = octyl", "note": "Protons moved as it relaxed. In each cell the molecules have given 2 to the face, where by the equation they give 3. The values are of the relaxed structure.", "rev-vdW-DF2": -2.34, "r²SCAN+rVV10": -2.64, "optB88-vdW": -2.72, "BEEF-vdW": -1.62}, {"member": "R = dodecyl", "note": "Protons moved as it relaxed. In each cell the molecules have given 2 to the face, where by the equation they give 3. The values are of the relaxed structure.", "rev-vdW-DF2": -2.66, "r²SCAN+rVV10": -2.97, "optB88-vdW": -3.18, "BEEF-vdW": -1.85}, {"member": "R = octadecyl", "rev-vdW-DF2": -3.15, "r²SCAN+rVV10": -3.45, "optB88-vdW": -3.88, "BEEF-vdW": -2.32}], "agreement": {"margin": 0.1, "all methods": {"on_each_member's_sign": {"agree": 5, "disagree": 0}, "on_each_pair's_order": {"agree": 9, "disagree": 0, "too_close_to_tell": 1}}, "r²SCAN+rVV10 against rev-vdW-DF2": {"on_each_member's_sign": {"agree": 5, "disagree": 0}, "on_each_pair's_order": {"agree": 9, "disagree": 0, "too_close_to_tell": 1}, "mean_difference": -0.302, "mean_absolute_difference_as_percent_of_the_mean_size": 12.4, "mean_absolute_difference_in_changes_between_members_as_percent_of_their_mean_size": 1.7}, "optB88-vdW against rev-vdW-DF2": {"on_each_member's_sign": {"agree": 5, "disagree": 0}, "on_each_pair's_order": {"agree": 9, "disagree": 0, "too_close_to_tell": 1}, "mean_difference": -0.418, "mean_absolute_difference_as_percent_of_the_mean_size": 17.1, "mean_absolute_difference_in_changes_between_members_as_percent_of_their_mean_size": 44.6}, "BEEF-vdW against rev-vdW-DF2": {"on_each_member's_sign": {"agree": 5, "disagree": 0}, "on_each_pair's_order": {"agree": 9, "disagree": 0, "too_close_to_tell": 1}, "mean_difference": 0.698, "mean_absolute_difference_as_percent_of_the_mean_size": 28.6, "mean_absolute_difference_in_changes_between_members_as_percent_of_their_mean_size": 27.3}}}, {"quantity": "the change of work function, in eV", "methods_and_checks": ["Plane-wave PAW DFT in VASP 6.6.1, at 0 K with no vibrations. rev-vdW-DF2 relaxed the structures, and r²SCAN+rVV10, optB88-vdW and BEEF-vdW are single points on those. These calculations missed our marks against measured monolayers, as their changes of work function are off by 69 to 87%, mostly too negative, and their energies are unchecked. A second, harder search of 55 random layers found a packing over 0.1 eV lower for 3 of them, by up to 0.3 eV (16%). It moved their changes of work function, which depend strongly on the packing, by about 0.14 eV (12%) on average, and by up to 1.6 eV."], "members": [{"member": "R = butyl", "note": "Protons moved as it relaxed. In each cell the molecules have given 2 to the face, where by the equation they give 3. The values are of the relaxed structure.", "rev-vdW-DF2": -2.53, "r²SCAN+rVV10": -2.6, "optB88-vdW": -2.53, "BEEF-vdW": -2.48}, {"member": "R = phenyl", "rev-vdW-DF2": -2.81, "r²SCAN+rVV10": -2.89, "optB88-vdW": -2.82, "BEEF-vdW": -2.76}, {"member": "R = octyl", "note": "Protons moved as it relaxed. In each cell the molecules have given 2 to the face, where by the equation they give 3. The values are of the relaxed structure.", "rev-vdW-DF2": -2.49, "r²SCAN+rVV10": -2.55, "optB88-vdW": -2.48, "BEEF-vdW": -2.43}, {"member": "R = dodecyl", "note": "Protons moved as it relaxed. In each cell the molecules have given 2 to the face, where by the equation they give 3. The values are of the relaxed structure.", "rev-vdW-DF2": -2.49, "r²SCAN+rVV10": -2.56, "optB88-vdW": -2.49, "BEEF-vdW": -2.44}, {"member": "R = octadecyl", "rev-vdW-DF2": -1.71, "r²SCAN+rVV10": -1.74, "optB88-vdW": -1.7, "BEEF-vdW": -1.64}], "agreement": {"margin": 0.3, "all methods": {"on_each_member's_sign": {"agree": 5, "disagree": 0}, "on_each_pair's_order": {"agree": 6, "disagree": 0, "too_close_to_tell": 4}}, "r²SCAN+rVV10 against rev-vdW-DF2": {"on_each_member's_sign": {"agree": 5, "disagree": 0}, "on_each_pair's_order": {"agree": 6, "disagree": 0, "too_close_to_tell": 4}, "mean_difference": -0.062, "mean_absolute_difference_as_percent_of_the_mean_size": 2.6, "mean_absolute_difference_in_changes_between_members_as_percent_of_their_mean_size": 4.9}, "optB88-vdW against rev-vdW-DF2": {"on_each_member's_sign": {"agree": 5, "disagree": 0}, "on_each_pair's_order": {"agree": 6, "disagree": 0, "too_close_to_tell": 4}, "mean_difference": 0.002, "mean_absolute_difference_as_percent_of_the_mean_size": 0.2, "mean_absolute_difference_in_changes_between_members_as_percent_of_their_mean_size": 2.2}, "BEEF-vdW against rev-vdW-DF2": {"on_each_member's_sign": {"agree": 5, "disagree": 0}, "on_each_pair's_order": {"agree": 6, "disagree": 0, "too_close_to_tell": 4}, "mean_difference": 0.056, "mean_absolute_difference_as_percent_of_the_mean_size": 2.3, "mean_absolute_difference_in_changes_between_members_as_percent_of_their_mean_size": 2.2}}}]}